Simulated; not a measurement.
{"property": "nucleation of a metal on a surface: a small cluster, flat against heaped", "metal": "Nb", "atoms": 5, "substrate": "α-cristobalite SiO₂(101) with 4.9 F per nm²", "series": ["Nb clusters on α-cristobalite SiO₂(101) with 4.9 F per nm², by the number of atoms", "Clusters of 5 atoms on α-cristobalite SiO₂(101) with 4.9 F per nm², by the metal", "Clusters of 5 Nb atoms, by the substrate"], "slab": "The slab was cut from the bulk crystal, with two sheets of tetrahedra. Its lowest layers are held at the bulk's places, and their cut bonds are capped with H. Its top was annealed with the learned potential PET-MAD-S 1.6, and r²SCAN+rVV10 then chose among several forms. Its cell has 104 atoms.", "method": "Plane-wave PAW DFT, with a dipole correction, a 2×2 k-mesh and 0.03 eV of Gaussian smearing, from which the energies are extrapolated to none. r²SCAN+rVV10 (cutoff 570 eV) chose the structures. PBEsol (510 eV) and rev-vdW-DF2 (510 eV) relaxed those again wherever they give a value, with no wider search. All are on r²SCAN+rVV10's lattice. In the DFT code each final energy had a search for lower electronic states with collinear spins, which doesn't try every magnetic order. There is no spin–orbit, zero-point or thermal term, and no vibrations were calculated. The free atom is in each method's lowest state, which needn't be the real atom's.", "search": "The learned potentials PET-MAD-S v1.6.0 and PET-OMat-S v1.0.0 (with D3) and a third one relaxed 490 random, grown and altered starts, and any that split or came within 4.3 Å of its periodic image was dropped. r²SCAN+rVV10 at 450 eV on a 1×1 k-mesh shifted off Γ began to relax 20 of their low structures, and went on with 10, of which 3 had the full settings. A potential also chose some of the relaxations' steps, but every structure here ends on DFT's own forces (at most 0.06 eV/Å, or 0.08 in the other relaxed methods).", "definitions": "A cluster is heaped if an atom sits on top of others, or stands over 1.2 Å above one and clearly further from the slab, so an upright one counts. Any other is called flat, and can be tilted, puckered or even three-dimensional. Either may be a saddle. One under which a bond of the slab has parted counts apart, as reacted. Reactions, alloying and defects weren't searched for. But for their difference, the energies are of the lower of flat and heaped, and a positive binding is a gain.", "known_errors": "This method missed our own marks against measurements. In r²SCAN+rVV10, dimers' binding on metals had a median error of 47% (0.09 eV; always guessing the measured median gives 34%), too strong in 6 of 14, with the right sign in 10 of 11 changes over 0.1 eV. Lone atoms' binding, nearly all on metals, had a median error of 26% (0.53 eV; always guessing the measured median gives 15%), too strong in 21 of 26, with the right sign in 48 of 62 changes over 0.1 eV. Whether the flat cluster of six is the lower gave the observed wetting in 50 of 59 pairs, and wrongly said 'wets' in 9 and 'does not wet' in 0, while guessing that metals alone are wetted gets 50. No nitride, silica or passivated face was among these. A search of twice the effort from another seed, on 25 random pairs of this sort, ended over 0.1 eV lower for 8 of 129 structures and as much higher for 1 (by at most 1.2 eV, or 11% of that one's binding against free atoms). It found 6 forms that the first hadn't, and missed 3. With a denser mesh (and a metal one layer thicker) or a wider sheet, the binding per atom of 12 clusters of four against free atoms moved by at most 0.09 eV (2%). Heaped less flat moved by at most 0.11 eV (10% of its mean size), but for one case whose new search missed the lowest heap, by 2.0 eV.", "doubts": ["Some of these results are doubtful; see the notes after them."], "energies_eV": {"binding per atom, against lone adatoms": {"r²SCAN+rVV10": 3.42, "PBEsol": 4.37, "rev-vdW-DF2": 4.1}, "binding of the last atom, against a lone adatom": {"r²SCAN+rVV10": 4.8, "PBEsol": 5.74, "rev-vdW-DF2": 5.39}, "energy per atom over the bulk metal": {"r²SCAN+rVV10": 2.9, "PBEsol": 2.92, "rev-vdW-DF2": 2.79}, "binding per atom, against free atoms": {"r²SCAN+rVV10": 3.86, "PBEsol": 4.79, "rev-vdW-DF2": 4.56}, "binding against two clusters, of 3 and 2 atoms": {"r²SCAN+rVV10": 4.96, "PBEsol": 5.38, "rev-vdW-DF2": 5.28}}, "agreement_on_the_sign": {"binding per atom, against lone adatoms": "all 3 methods agree"}, "forms_not_found": {"flat": "Of the flat structures that r²SCAN+rVV10 followed, 4 became heaped and 3 reacted with the surface."}, "reacted_over_the_lowest_intact_in_r²SCAN+rVV10_eV": -1.06, "structures_in_r²SCAN+rVV10": {"surface_cell_ang": [[12.86, 0.0], [-2.05, 12.69]], "heaped": {"shape": "three-dimensional", "raised_atoms": 1, "distances_between_neighbours_ang": [2.36, 2.46, 2.48, 2.5, 2.53, 2.6, 2.73, 2.76, 2.91], "each_atom's_nearest_in_the_slab_ang": ["O 2.27", "Si 4.54", "F 2.50, O 2.73", "F 2.88", "F 2.35, Si 2.52"], "heights_over_the_clean_slab's_highest_atom_but_H_ang": [0.92, 3.04, 0.78, 1.42, 1.28], "largest_move_of_a_slab_atom_but_H_ang": 1.6, "bader_charge_e": 1.3, "atoms'_Hirshfeld_moments_muB": [-0.2, -0.1, 0.3, -0.5, -0.5], "moment_of_the_cell_muB": -1.0, "highest_filled_and_lowest_empty_level_on_the_mesh_from_the_vacuum_eV": [-3.72, -2.92], "binding_within_the_cluster_lifted_off_and_frozen_eV": 16.79, "binding_of_that_frozen_cluster_to_the_slab_eV": 2.53, "distance_to_its_periodic_image_ang": 9.3, "atoms_from_its_middle_ang": ["Nb 1.44 -0.40 -0.57", "Nb -0.25 0.13 1.55", "Nb -1.37 0.36 -0.71", "Nb 0.48 1.86 -0.07", "Nb -0.31 -1.96 -0.21"], "nearest_slab_atoms_ang": ["O 1.49 -0.44 -2.84", "F -1.29 -2.70 -2.21", "F -3.59 1.15 -1.53", "Si 0.04 -1.53 -2.67", "O -1.09 -0.42 -3.31", "F 1.75 3.68 -1.91", "O -2.28 2.79 -2.90"]}, "reacted": {"shape": "three-dimensional", "distances_between_neighbours_ang": [2.43, 2.47, 2.49, 2.54, 2.55, 2.59, 2.62, 2.8, 2.94], "each_atom's_nearest_in_the_slab_ang": ["F 2.11", "O 2.35", "F 2.18", "F 3.02, O 3.15", "O 2.67, Si 2.91, O 2.93"], "heights_over_the_clean_slab's_highest_atom_but_H_ang": [2.63, 0.49, 0.66, 1.42, 0.43], "slab_bonds_parted": {"F–Si": 1}, "largest_move_of_a_slab_atom_but_H_ang": 3.42, "bader_charge_e": 1.88, "atoms'_Hirshfeld_moments_muB": [0.4, 0.0, 0.0, 0.7, -0.2], "moment_of_the_cell_muB": 1.0, "highest_filled_and_lowest_empty_level_on_the_mesh_from_the_vacuum_eV": [-3.91, -2.99], "distance_to_its_periodic_image_ang": 9.3, "atoms_from_its_middle_ang": ["Nb -0.14 0.43 1.50", "Nb 1.47 -0.41 -0.64", "Nb 0.33 1.85 -0.46", "Nb -0.22 -1.90 0.29", "Nb -1.44 0.03 -0.70"], "nearest_slab_atoms_ang": ["F 0.18 2.51 1.61", "O 1.30 -0.64 -2.97", "Si 0.38 0.88 -2.81", "O -3.41 0.20 -2.49", "O -1.05 0.32 -3.59", "F 3.89 -1.83 -1.60", "F -1.29 -4.36 -1.08", "F 0.34 4.86 -1.17", "O 0.26 -3.06 -2.60", "Si -2.49 0.99 -3.62"]}}, "lone_adatom": {"binding_against_the_free_atom_eV": {"r²SCAN+rVV10": 0.45, "PBEsol": 0.41, "rev-vdW-DF2": 0.46}, "in_r²SCAN+rVV10": {"each_atom's_nearest_in_the_slab_ang": ["O 2.39"], "heights_over_the_clean_slab's_highest_atom_but_H_ang": [0.86], "largest_move_of_a_slab_atom_but_H_ang": 0.12, "bader_charge_e": 0.14, "atoms'_Hirshfeld_moments_muB": [4.6], "moment_of_the_cell_muB": 5.0, "highest_filled_and_lowest_empty_level_on_the_mesh_from_the_vacuum_eV": [-3.63, -2.44]}}, "free_atom's_unpaired_electrons": {"r²SCAN+rVV10": 5.0, "PBEsol": 5.0, "rev-vdW-DF2": 5.0, "HSE06+D3(BJ)": 5.0}, "bulk_metal_cohesive_energy_eV": {"r²SCAN+rVV10": 6.76, "PBEsol": 7.7, "rev-vdW-DF2": 7.34}, "clean_slab_in_r²SCAN+rVV10": {"band_edges_from_the_vacuum_on_a_2x2_mesh_through_Gamma_eV": [-9.39, -2.32]}, "other_runs": "Those of the lone adatom, the clean slab and the other references are in this pair's record of two atoms, and each smaller cluster's in its own.", "notes_on_the_results": {"doubts": ["With 1, 2, 3, 4 and 5 Nb a reacted structure lies lower in r²SCAN+rVV10, so the intact ones that the energies use are only metastable.", "The program questioned the state or energy of the free atom in PBEsol (fractionally_occupied_shell) and the free atom in rev-vdW-DF2 (fractionally_occupied_shell)."]}, "run_times": ["relaxations with a learned potential, and not DFT, 5 runs (109 atoms): 1 to 35 s each on one shared H100.", "search for a cluster's structures on the learned potential PET-MAD-S v1.6.0 (109 atoms): 981 s on 8 vCPUs (AMD EPYC).", "search for a cluster's structures on the learned potential PET-OMat-S v1.0.0 (109 atoms): 545 s on 8 vCPUs (Intel Xeon).", "r²SCAN+rVV10 points of a first look at a cluster, in the DFT code, 9 runs (109 atoms): 344 to 2,479 s each on 8 vCPUs (AMD EPYC, AMD EPYC 9755, Intel Xeon).", "r²SCAN+rVV10 points of a first look at a cluster (first steps chosen on PET-MAD-S v1.6.0, corrected to them), in the DFT code, 7 runs (109 atoms): 385 to 1,182 s each on 8 vCPUs (AMD EPYC, AMD EPYC 9755, Intel Xeon).", "r²SCAN+rVV10 points of a first look at a cluster (first steps chosen on PET-OMat-S v1.0.0, corrected to them), in the DFT code, 4 runs (109 atoms): 338 to 2,802 s each on 8 vCPUs (AMD EPYC 9755, Intel Xeon).", "r²SCAN+rVV10 points that relax a cluster, in the DFT code, 7 runs (109 atoms): 456 to 3,030 s each on 8 vCPUs (AMD EPYC, Intel Xeon).", "r²SCAN+rVV10 points that relax a cluster (first steps chosen on PET-OMat-S v1.0.0, corrected to them), in the DFT code (109 atoms): 1,973 s on 8 vCPUs (AMD EPYC).", "r²SCAN+rVV10 points that relax a cluster (first steps chosen on PET-MAD-S v1.6.0, corrected to them), in the DFT code, 2 runs (109 atoms): 236 to 750 s each on 8 vCPUs (AMD EPYC).", "r²SCAN+rVV10 points that relax a cluster, with the search for lower states, in the DFT code, 3 runs (109 atoms): 566 to 2,692 s each on 16 vCPUs (AMD EPYC, Intel Xeon).", "r²SCAN+rVV10 points that relax a cluster, with the search for lower states (first steps chosen on PET-MAD-S v1.6.0, corrected to them), in the DFT code (109 atoms): 1,059 s on 16 vCPUs (AMD EPYC).", "PBEsol points that relax a cluster, with the search for lower states (first steps chosen on PET-MAD-S v1.6.0, corrected to them), in the DFT code (109 atoms): 353 s on 16 vCPUs (AMD EPYC).", "rev-vdW-DF2 points that relax a cluster, with the search for lower states (first steps chosen on PET-MAD-S v1.6.0, corrected to them), in the DFT code (109 atoms): 985 s on 16 vCPUs (Intel Xeon).", "r²SCAN+rVV10 single points of a cluster lifted off its slab, with the search for lower states, in the DFT code (5 atoms): 190 s on 8 vCPUs (AMD EPYC 9755)."]}